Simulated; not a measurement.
{"formula": "Ba2Ca2P2S", "space_group": "I4/mmm", "property": "Seebeck coefficient against doping and temperature", "of": {"carriers": "holes"}, "method": {"name": "Boltzmann equation at a constant relaxation time, on r²SCAN's bands with spin–orbit coupling and without rVV10", "program": "The DFT code and BoltzTraP2 26.3.1", "known_error": "In our tests on 18 doped crystals with gaps under 1 eV in r²SCAN, it missed 76 measured coefficients by 24 μV/K in the median, and nine in ten by under 100. Our checks add no k-points between the lines that a note describes, so a value can occasionally be off by several times what they show, above all where many bands cross near an edge, as in a supercell."}, "notes": ["Each mass is that of one parabolic band with as many holes and the same conductivity or Seebeck coefficient. Those are of the holes alone, and count the undoped crystal's own among them.", "The values without an axis are for grains of all orientations side by side.", "While one sign of carrier conducts, the coefficient depends on how the relaxation time changes with energy, and not on its length. The second set of values has scattering in proportion to the density of states, which in doped crystals missed measurements by more, nearly always falling short, and sometimes had the wrong sign.", "The highest power factor is sought among the dopings of 10¹⁷ to 10²¹ per cm³ that give the coefficient the carriers' own sign, and leave the Fermi level within 0.5 eV of the gap.", "Doping only moves the Fermi level in the static crystal's bands, which is crude at 10²¹ per cm³. Phonon drag and polarons are left out, and whether the crystal can be so doped or so heated isn't calculated."], "caution": "Some of these results are doubtful; see the notes after them.", "values": {"net_doping_per_cm3": [1e+18, 1e+19, 1e+20, 1e+21], "seebeck_coefficient_microvolt_per_K": {"300 K": [558, 360, 167, 50], "600 K": [638, 445, 252, 97], "900 K": [23, 476, 312, 140]}, "seebeck_coefficient_with_scattering_by_density_of_states_microvolt_per_K": {"300 K": [538, 340, 141, -24], "600 K": [560, 396, 198, 15], "900 K": [-384, 278, 244, 62]}, "seebeck_coefficient_by_axis_microvolt_per_K": {"a": {"300 K": [579, 381, 194, 80], "600 K": [675, 489, 296, 131], "900 K": [-157, 489, 353, 171]}, "c": {"300 K": [549, 350, 154, 6], "600 K": [612, 415, 218, 47], "900 K": [507, 461, 268, 88]}}, "conductivity_over_relaxation_time_1e18_per_ohm_m_s": {"300 K": [0.035, 0.35, 3.4, 22], "600 K": [0.028, 0.28, 2.7, 18], "900 K": [0.065, 0.21, 2.0, 15]}, "conductivity_over_relaxation_time_by_axis_1e18_per_ohm_m_s": {"a": {"300 K": [0.017, 0.17, 1.7, 19], "600 K": [0.017, 0.17, 1.7, 16], "900 K": [0.071, 0.16, 1.5, 14]}, "c": {"300 K": [0.073, 0.72, 6.8, 27], "600 K": [0.049, 0.49, 4.5, 22], "900 K": [0.053, 0.3, 2.8, 17]}}, "undoped_seebeck_coefficient_microvolt_per_K": {"600 K": -272, "900 K": -224}, "undoped_seebeck_coefficient_with_scattering_by_density_of_states_microvolt_per_K": {"600 K": -618, "900 K": -426}, "undoped_seebeck_coefficient_by_axis_microvolt_per_K": {"a": {"600 K": -505, "900 K": -350}, "c": {"600 K": 547, "900 K": 395}}, "undoped_conductivity_over_relaxation_time_1e18_per_ohm_m_s": {"600 K": 0.0034, "900 K": 0.074}, "undoped_conductivity_over_relaxation_time_by_axis_1e18_per_ohm_m_s": {"a": {"600 K": 0.004, "900 K": 0.093}, "c": {"600 K": 0.0023, "900 K": 0.037}}, "undoped_carriers_of_each_sign_per_cm3": {"600 K": 3.6e+16, "900 K": 9.5e+17}, "fermi_level_below_the_valence_band_top_eV": {"300 K": [-0.12, -0.05, 0.02, 0.17], "600 K": [-0.28, -0.16, -0.03, 0.14], "900 K": [-0.44, -0.3, -0.12, 0.1]}, "conductivity_mass_in_electron_masses": {"300 K": [0.8, 0.8, 0.83, 1.3], "600 K": [1.0, 1.0, 1.1, 1.6], "900 K": [1.4, 1.4, 1.4, 1.9]}, "seebeck_mass_in_electron_masses": {"300 K": [1.7, 1.6, 1.5, 1.7], "600 K": [1.6, 1.6, 1.6, 1.7], "900 K": [1.7, 1.7, 1.7, 1.8]}, "highest_power_factor_over_relaxation_time_1e10_W_per_m_K2_s": {"300 K": 9.4, "600 K": 20, "900 K": 30}, "doping_at_that_power_factor_per_cm3": {"300 K": 1e+20, "600 K": 3e+20, "900 K": 6e+20}, "seebeck_coefficient_at_that_power_factor_microvolt_per_K": {"300 K": 164, "600 K": 162, "900 K": 170}, "gap_of_these_bands_eV": 0.79}, "structure": {"cell": {"a": 5.068, "c": 16.823}, "sites": [["Ba", "4e", 0, 0, 0.1817], ["Ca", "4c", 0, 0.5, 0], ["P", "4e", 0, 0, 0.3751], ["S", "2a", 0, 0, 0]], "relaxed_in": "r²SCAN+rVV10", "starting_structure": "a guess, made by putting other elements into a structure that a learned potential had relaxed, and scaling its cell"}, "ground_state": {"method": "r²SCAN+rVV10", "program": "dft", "energy_above_hull_meV_per_atom": 208, "magnetic_order": "none"}, "notes_on_the_results": {"notes": ["The undoped crystal's own electrons and holes change the coefficient by 10 μV/K or more up to 10¹⁹ per cm³ at 900 K, and the second set's often at heavier doping and lower temperature too. Those values hang on the gap, and on giving electrons and holes the same relaxation time. r²SCAN usually makes a gap too narrow. HSE06 gives these bands a gap of 1.13 eV.", "The bands have a gap of 0.79 eV, against a gap of 0.79 eV without spin–orbit coupling.", "Within 0.3 eV of their top, the valence bands have maxima at a point near k = (0.08, 0.08, 0) (one valley), at the zone-boundary point k = (0, 0, 1) (one valley, 0.06 eV lower), at the zone-boundary point k = (0, 0, 1) (one valley, 0.13 eV lower), at a point near k = (0.25, 0, 1) (4 valleys, 0.18 eV lower) and further off at other points. Here k is in the reciprocal axes of the conventional cell. Valleys with a barrier of under 15 meV between them count as one. Where two bands cross, the interpolation can make the crossing look like a valley.", "The sums count the calculated bands' states within 1.2 eV of the band edges, with BoltzTraP2's limit on the Fermi function's argument (fd._FD_XMAX) set to 60. For the second set, our script finds the mean squared velocity at each energy in bins of 0.005 meV, on up to eight randomly shifted k-meshes.", "BoltzTraP2 interpolated the bands from 309 k-points that symmetry leaves distinct, and misses further points near the edges by about 1 meV. The crystal's lattice planes lie up to 8.4 Å apart, so each k-point near a band edge was put on a line of 12 across the zone, at right angles to those planes. As a check, the sums were repeated with lines of half as many, and with a Fourier series that is smoother from one line to the next, each time with other random shifts. That changes the given tables of Seebeck coefficients and conductivities by 3% or less, with a coefficient's size taken as at least 86 μV/K and at most 500.", "The undoped values hang on the gap, and the coefficient above all on the assumption that electrons and holes have the same relaxation time. At 600 K they hold only for a perfect crystal, since a real one's defects can outnumber so few carriers. At 300 K so few carriers cross the gap that they aren't given.", "The remaining notes are on the crystal's structure and ground state.", "At its size, the gap in r²SCAN+rVV10 is typically 20 to 40% too narrow, by our tests, and can be under half the real one."]}, "run_times": {"this_property": ["r²SCAN single point, 2 runs (7 atoms): 8 s (75 k-points) and 10 s (243 k-points) on 4 vCPUs (AMD EPYC).", "r²SCAN single point with band energies, 2 runs (7 atoms, 100 k-points): 9 s (bands at 10 k-points) and 14 s (bands at 62 k-points) on 4 vCPUs (AMD EPYC).", "r²SCAN+SOC single point with band energies, 3 runs (7 atoms, 100 k-points): from 8 s (bands at 30 k-points) to 16 s (bands at 51 k-points) on 16 vCPUs (Intel Xeon), summing to 36 s.", "r²SCAN+SOC single point with band energies (7 atoms, 100 k-points, bands at 189 k-points): 85 s on 4 vCPUs (Intel Xeon).", "BoltzTraP2, band interpolation and Boltzmann transport, 3 runs (7 atoms, 8 bands): from 10 s to 13 s (both of those: 309 irreducible k-points) on 4 vCPUs (AMD EPYC), summing to 35 s.", "BoltzTraP2, band interpolation and search for valleys (7 atoms, 8 bands, 126 irreducible k-points): 2 s on 4 vCPUs (Intel Xeon).", "Together these used 20 vCPU-minutes."]}}